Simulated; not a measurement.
{"film": "amorphous Ga₂O₃", "defect": "one added O", "series": "Added O atoms in amorphous Ga₂O₃, from site to site", "method": "Plane-wave PAW DFT in our DFT code, at the one k-point (¼, ¼, ¼) and at the film's own fixed lattice. r²SCAN found the structures, with the middle of a smooth cutoff at 330 eV in the searches and then at 540 eV. HSE06, DD-PBE0 and HISS are single points at those structures, at 510 eV. DD-PBE0 has 1/ε∞ = 0.307 of exact exchange, by the film's calculated ε∞, and HISS is a double range-separated hybrid. An even number of electrons was relaxed without spin, and then tested for a lower magnetic state in r²SCAN, but in the hybrids only at a peroxide's saddles with a narrow gap. \"HSE06, relaxed\" is no single point, but has each structure converged again in HSE06. At each charge DFT relaxed starting structures about the site. Where a first round of those gave a form of the wanted sort, with an even number of electrons, a learned potential proposed more. The lowest form of that sort was taken, which needn't be the lowest in the cell. Where hops were searched, it then settled, step by step, into any lower minimum that it reaches with its charge kept, either over less than 0.2 eV or, if that minimum is no hop away, by a way no higher than its lowest hop. The film wasn't annealed about it. At −2 the added O is an oxide ion like the rest, and is taken to be the one that is left over when all O are matched to the perfect film's sites by the least movement. At 0 two O are bonded, as a peroxide. The first starts lay within about 3.5 Å of the chosen O, and were followed wherever they relaxed to. The charge −1, which has one hole within 4.2 Å of the added O, was searched from their forms. A single hole counts as trapped if two atoms have at least 0.45 of its spin in r²SCAN, by Hirshfeld's moments. r²SCAN tends to spread a hole, and to distort the film too little about it. It may find none where a hybrid would, and the hybrids' single points may bind one too weakly. That, or a missed form, would make the correlation energy U too low. So a hole was also relaxed in HSE06 directly, with the metals pushed back from one O near the defect, and the spin set there. It began from r²SCAN's lowest minimum, or from the form with no hole, and r²SCAN's starts may include its result. In \"HSE06, relaxed\", levels and comparisons between sites take the lower of the two forms, unless that hole went over 4.2 Å away. Where it's over 0.1 eV the lower, those comparisons leave out the other methods' values that involve this charge, as a film's means always do. They leave out those values in every method where HSE06's hole didn't stay at the defect, and r²SCAN's lies over 0.2 eV above one that spread or went elsewhere. A hop moves the defect by over 1.5 Å, or changes which anions are bonded to each other. It keeps its charge all the way, and in r²SCAN has a barrier back of at least 0.15 eV. Ways on which the charge leaves for a band weren't aimed at, and don't count. An oxide ion often moves by pushing on the next, so any O within 3 Å of it may make that move. But where the spare's own place moves no more than 1.5 Å, it's called a rearrangement, and isn't ranked among the ion's hops. A peroxide's paths were searched without spin, so a lower one on which its two holes part would be missed. A hop's barrier is r²SCAN's highest saddle over the start, with no zero-point energy or correction for images. Where it has several, those within 0.1 eV of that one were tested too, and some lower ones, as where its prefactor is large. So was every saddle at which a peroxide's bond is over 1.6 Å long, or shared with a third O, as the hybrids raise those. Its rate adds the waiting time over any of them that lengthens the wait by a quarter or more in some method. An untested one may still be the slowest. A rate is along that one way, and counts no time in any minimum but the start. A hop's end may fall further. A single hop may be undone, so these aren't the activation energies of diffusion. Climbing-image nudged elastic bands (NEBs) ran towards the likeliest neighbouring minima. A saddle was sought at each hump, and any that converged was relaxed down both sides, until saddles, or NEBs with no hump, joined the two ends, or a few rounds had run. The lowest hops found are given, with each sort of end in turn. Rates are from harmonic transition-state theory with quantum modes and no thermal expansion, times Skodje and Truhlar's tunnelling factor for a parabolic barrier. A prefactor is one saddle's rate divided by exp(−barrier/kT), so it includes the zero-point energy, which the barrier leaves out. Every method's rate has r²SCAN's prefactor, in which any other mode within 15 cm⁻¹ of zero counts as 15. The modes are the whole cell's, at the lower cutoff. Structures and charges are r²SCAN's. A way that was still unjoined after a few rounds of NEBs was dropped, unless those put it under every joined hop, in which case more were run. In, Ga and Zn count as bonded to O, F or N within 2.65, 2.35 and 2.5 Å, and to Cl within 0.35 more. Two anions are bonded within 2.1 Å, or 2.3 with Cl. A metal's count of O leaves out an added O₂. Its bond to O is broken or made if it passes that length by 0.15 Å on both sides.", "film's_making": "The film is modelled by 8 cubic, periodic and stoichiometric cells of 180 atoms, with no surface and no hydrogen of their own. A learned potential cooled each from a melt, at 10 K/ps from 1,900 to 700 K, at no pressure. r²SCAN relaxed the cells to zero pressure, though a cube keeps a shear stress of about 1 GPa, and aged them: it put a vacancy (neutral, and +2) or a proton at each O, or a hydride beside each metal atom, relaxed, undid that and relaxed again, and kept any form that was over 0.04 eV lower with no O–O or metal–metal bond. A wider search can still find lower ones. A sputtered or ALD film isn't made so, and its structure may differ.", "known_errors": "At 14 sites of seven such defects in two compositions, r²SCAN's search was repeated with about twice the starts and paths. Two, of F and Cl in an O's place, found lower starts and hadn't ended. Of the others' 14 lowest barriers, eight stayed within 0.05 eV, and six fell, by 3 to 23%, so a lower hop is often missed. Converged again in cells four times as large, in r²SCAN at the lower cutoff, 13 barriers moved by 0.06 eV (root mean square; 4% of their mean), and one of them by about 20%. Another, which moves 26 atoms, didn't converge there. At the same structures, 94 r²SCAN barriers, none of them O₂'s, differed in VASP by 0.05 eV (root mean square; 4% of their mean), and the oxide ion's by 9%. Against the RPA at the same structures, 131 barriers of F, Cl, N₂ and the oxide ion differed by 8% in r²SCAN, 4% in HSE06, 5% in DD-PBE0 and 14% in HISS (root mean squares, over their mean of 1.3 eV). But 31 of a peroxide were on average 5% under the RPA's in r²SCAN, and 28% over it in HSE06, 33% in DD-PBE0 and 55% in HISS. These defects' prefactors weren't tested, and nor was the harmonic approximation.", "lab_check": "We know of no measured barrier or rate that is surely this defect's, so these values are unchecked.", "cell": {"atoms": "Ga72 O108", "side_Å": 12.8, "film's_density_g/cm³": 5.26}, "site": "cell 7, site 179, an O that was chosen at random, apart from its cell's others", "charges": [{"charge": "−2", "start": {"it_is": "an oxide ion", "its_anions": [{"atom": "O", "its_metals_(and_how_many_O_each_has)": "Ga at 1.90 Å (5 O), Ga at 1.91 Å (5 O), Ga at 1.94 Å (5 O)", "Bader_charge_e": -1.31}]}, "other_charges'_lowest_forms,_with_electrons_at_the_conduction_edge": {"0": {"away_Å": 5.3, "over_this_start,_with_that_move_but_no_barrier_eV": {"r²SCAN": 2.49, "HSE06": 2.97, "DD-PBE0": 4.05, "HISS": 3.86, "HSE06, relaxed": 3.0}}, "−1": {"away_Å": 0.5, "over_this_start,_with_that_move_but_no_barrier_eV": {"r²SCAN": 1.66, "HSE06": 2.0, "DD-PBE0": 2.52, "HISS": 2.36, "HSE06, relaxed": 2.03}}}, "search": "22 relaxations at neighbouring places, 21 NEBs and 23 saddles, some of which may be the same", "hops": [{"hop": "the spare oxide ion moves on", "the_spare's_place_moves,_whichever_O_takes_it,_by_Å": 4.3, "saddles_on_the_way": 3, "film's_change": {"furthest_move": "O by 1.75 Å", "move_over_0.5_Å": "12 O and 4 Ga", "bonds_broken": "11 Ga–O", "bonds_made": "8 Ga–O"}, "saddle": {"its_unstable_mode_moves_most": "O", "moving_O's_metals": "Ga at 1.78 Å (5 O), Ga at 1.86 Å (5 O)", "atoms_within_3.5_Å_of_the_moving_O_xyz": "O 0.00 0.00 0.00; Ga 0.14 1.55 0.86; Ga 1.11 -1.33 0.69; Ga 1.93 0.64 -1.36; O 2.03 -1.18 -0.97; O 0.77 2.12 -1.19; O -0.41 -2.11 1.62; O 0.02 0.94 2.78; O 2.32 -0.48 1.88; O -2.12 1.89 -1.04; Ga -3.01 0.49 -0.22; O -2.65 0.05 1.52; O -1.38 2.64 1.43; Ga -0.70 2.39 -2.20; O -0.34 -3.06 -1.27; O -2.90 -1.03 -1.31; Ga -1.26 -3.09 0.31; O 1.38 2.71 1.60; O 3.18 1.32 -0.11", "imaginary_wavenumber_cm⁻¹": 74}, "end": {"it_is": "an oxide ion", "its_anions": [{"atom": "O", "its_metals_(and_how_many_O_each_has)": "Ga at 1.86 Å (4 O), Ga at 1.88 Å (5 O), Ga at 2.07 Å (6 O)", "Bader_charge_e": -1.34}]}, "end_over_the_start_eV": {"r²SCAN": 0.27, "HSE06": 0.22, "DD-PBE0": 0.17, "HISS": 0.03, "HSE06, relaxed": 0.21}, "barrier_eV": {"r²SCAN": 0.56, "HSE06": 0.56, "DD-PBE0": 0.55, "HISS": 0.54, "HSE06, relaxed": 0.56}, "barrier's_range_across_methods": {"eV": 0.02, "percent_of_their_mean": 4}, "zero-point_change_eV": 0.0, "rates": {"100 °C": {"prefactor_THz": 12.0, "log10_of_the_rate_per_second": {"r²SCAN": 5.6, "HSE06": 5.5, "DD-PBE0": 5.6, "HISS": 5.8, "HSE06, relaxed": 5.5}, "range_in_decades": 0.3}, "250 °C": {"prefactor_THz": 13.0, "log10_of_the_rate_per_second": {"r²SCAN": 7.7, "HSE06": 7.7, "DD-PBE0": 7.8, "HISS": 7.9, "HSE06, relaxed": 7.7}, "range_in_decades": 0.2}, "400 °C": {"prefactor_THz": 13.0, "log10_of_the_rate_per_second": {"r²SCAN": 9.0, "HSE06": 8.9, "DD-PBE0": 9.0, "HISS": 9.1, "HSE06, relaxed": 8.9}, "range_in_decades": 0.2}}, "notes": ["Much of the cell rearranges on the way, so its barrier and prefactor may depend strongly on the cell's size."]}, {"hop": "the spare oxide ion moves on", "the_spare's_place_moves,_whichever_O_takes_it,_by_Å": 5.09, "saddles_on_the_way": 2, "film's_change": {"furthest_move": "O by 1.54 Å", "move_over_0.5_Å": "7 O and 2 Ga", "bonds_broken": "4 Ga–O", "bonds_made": "5 Ga–O"}, "saddle": {"its_unstable_mode_moves_most": "O", "moving_O's_metals": "Ga at 1.88 Å (5 O), Ga at 1.93 Å (5 O)", "atoms_within_3.5_Å_of_the_moving_O_xyz": "O 0.00 0.00 0.00; Ga -0.07 0.99 1.59; Ga 0.23 -1.73 0.82; O 1.63 -1.85 -0.56; O 0.42 -0.73 2.45; Ga -1.50 0.01 -2.22; O -0.64 2.54 0.67; Ga -2.48 -0.61 0.90; Ga 2.71 -0.25 -0.01; O -2.51 -0.84 -0.92; O -1.81 0.52 2.23; O 0.22 -0.05 -2.93; Ga 1.56 -1.18 -2.30; O -1.60 -2.23 1.30; O 2.88 0.06 -1.80; O 1.21 2.58 -1.93; Ga 0.64 3.39 -0.43; O 1.21 1.89 2.65", "imaginary_wavenumber_cm⁻¹": 171}, "end": {"it_is": "an oxide ion", "its_anions": [{"atom": "O", "its_metals_(and_how_many_O_each_has)": "Ga at 1.88 Å (5 O), Ga at 1.97 Å (5 O), Ga at 1.99 Å (5 O)", "Bader_charge_e": -1.32}]}, "end_over_the_start_eV": {"r²SCAN": 0.29, "HSE06": 0.36, "DD-PBE0": 0.41, "HISS": 0.54, "HSE06, relaxed": 0.36}, "barrier_eV": {"r²SCAN": 1.05, "HSE06": 1.09, "DD-PBE0": 1.12, "HISS": 1.2, "HSE06, relaxed": 1.09}, "barrier's_range_across_methods": {"eV": 0.15, "percent_of_their_mean": 14}, "zero-point_change_eV": 0.0, "rates": {"100 °C": {"prefactor_THz": 1.7, "log10_of_the_rate_per_second": {"r²SCAN": -2.0, "HSE06": -2.5, "DD-PBE0": -3.0, "HISS": -4.0, "HSE06, relaxed": -2.5}, "range_in_decades": 2.0}, "250 °C": {"prefactor_THz": 1.6, "log10_of_the_rate_per_second": {"r²SCAN": 2.1, "HSE06": 1.7, "DD-PBE0": 1.4, "HISS": 0.6, "HSE06, relaxed": 1.7}, "range_in_decades": 1.5}, "400 °C": {"prefactor_THz": 1.6, "log10_of_the_rate_per_second": {"r²SCAN": 4.3, "HSE06": 4.0, "DD-PBE0": 3.8, "HISS": 3.2, "HSE06, relaxed": 4.0}, "range_in_decades": 1.1}}}], "barriers_of_the_other_hops_that_were_found,_in_r²SCAN_at_the_lower_cutoff_eV": [1.37, 1.51, 1.67], "notes": ["r²SCAN's search also met a minimum 0.77 eV under the start, with the defect 5.4 Å away and 10 of the atoms moved by over 0.5 Å."]}, {"charge": "0", "start": {"it_is": "a peroxide ion", "bonds": ["O–O at 1.478 Å"], "its_anions": [{"atom": "O", "its_metals_(and_how_many_O_each_has)": "Ga at 1.95 Å (5 O), Ga at 2.01 Å (5 O)", "Bader_charge_e": -0.73}, {"atom": "O", "its_metals_(and_how_many_O_each_has)": "Ga at 2.02 Å (5 O), Ga at 2.13 Å (6 O)", "Bader_charge_e": -0.68}]}, "other_charges'_lowest_forms,_with_electrons_at_the_conduction_edge": {"−1": {"away_Å": 4.8, "over_this_start,_with_that_move_but_no_barrier_eV": {"r²SCAN": -0.83, "HSE06": -0.96, "DD-PBE0": -1.53, "HISS": -1.49, "HSE06, relaxed": -0.98}}, "−2": {"away_Å": 5.3, "over_this_start,_with_that_move_but_no_barrier_eV": {"r²SCAN": -2.49, "HSE06": -2.97, "DD-PBE0": -4.05, "HISS": -3.86, "HSE06, relaxed": -3.0}}}, "search": "36 relaxations at neighbouring places, 15 NEBs and 19 saddles, some of which may be the same", "hops": [{"hop": "the peroxide moves whole", "saddles_on_the_way": 2, "film's_change": {"furthest_move": "O by 2.38 Å", "move_over_0.5_Å": "7 O", "bonds_broken": "4 Ga–O", "bonds_made": "2 Ga–O"}, "saddle": {"its_unstable_mode_moves_most": "O", "bonds": ["O–O at 1.514 Å"], "its_anions": [{"atom": "O", "its_metals_(and_how_many_O_each_has)": "Ga at 1.90 Å (5 O)", "Bader_charge_e": -0.72}, {"atom": "O", "its_metals_(and_how_many_O_each_has)": "Ga at 1.89 Å (5 O), Ga at 1.99 Å (5 O)", "Bader_charge_e": -0.75}], "moving_O's_metals": "Ga at 1.90 Å (5 O)", "atoms_within_3.5_Å_of_the_moving_O_xyz": "O 0.00 0.00 0.00; O 0.06 1.50 -0.16; Ga -1.54 0.61 -0.93; O 0.24 -1.65 -1.88; Ga 1.05 -2.30 -0.31; O -0.46 0.79 2.41; Ga 0.86 -0.53 2.42; Ga 1.49 -0.26 -2.28; Ga 0.30 2.35 1.52; O 1.55 -1.91 1.46; O 2.52 -1.08 -0.97; O -2.43 -0.92 -1.56; O -1.07 1.01 -2.72; O -0.69 -3.14 0.13; O -2.76 1.77 -0.22; O 1.60 1.59 -2.51; O 2.14 2.25 1.41; Ga -1.45 -2.60 -1.69", "imaginary_wavenumber_cm⁻¹": 149}, "end": {"it_is": "a peroxide ion", "bonds": ["O–O at 1.475 Å"], "its_anions": [{"atom": "O", "its_metals_(and_how_many_O_each_has)": "Ga at 1.86 Å (4 O), Ga at 2.09 Å (5 O)", "Bader_charge_e": -0.73}, {"atom": "O", "its_metals_(and_how_many_O_each_has)": "Ga at 1.95 Å (5 O), Ga at 2.13 Å (6 O)", "Bader_charge_e": -0.68}]}, "end_over_the_start_eV": {"r²SCAN": 0.17, "HSE06": 0.07, "DD-PBE0": 0.05, "HISS": -0.02, "HSE06, relaxed": 0.05}, "barrier_eV": {"r²SCAN": 0.81, "HSE06": 0.75, "DD-PBE0": 0.72, "HISS": 0.7, "HSE06, relaxed": 0.74}, "barrier's_range_across_methods": {"eV": 0.11, "percent_of_their_mean": 15}, "zero-point_change_eV": 0.01, "other_saddles_that_slow_it": [{"over_r²SCAN's_highest_eV": {"r²SCAN": -0.07, "HSE06": -0.07, "DD-PBE0": -0.08, "HISS": -0.1}, "imaginary_wavenumber_cm⁻¹": 247, "zero-point_change_eV": 0.02, "prefactor_THz": {"100 °C": 2.6, "250 °C": 2.9, "400 °C": 3.1}}], "rates": {"100 °C": {"prefactor_THz": 14.0, "log10_of_the_rate_per_second": {"r²SCAN": 2.0, "HSE06": 2.9, "DD-PBE0": 3.2, "HISS": 3.6, "HSE06, relaxed": 2.9}, "range_in_decades": 1.6}, "250 °C": {"prefactor_THz": 15.0, "log10_of_the_rate_per_second": {"r²SCAN": 5.1, "HSE06": 5.7, "DD-PBE0": 5.9, "HISS": 6.3, "HSE06, relaxed": 5.7}, "range_in_decades": 1.2}, "400 °C": {"prefactor_THz": 15.0, "log10_of_the_rate_per_second": {"r²SCAN": 6.7, "HSE06": 7.2, "DD-PBE0": 7.4, "HISS": 7.7, "HSE06, relaxed": 7.3}, "range_in_decades": 0.9}}, "notes": ["Its rates count the other saddle given too, while the barrier and the prefactor beside them are those of r²SCAN's highest alone. A height over it is from single points at both saddles, as the search left them, with spin tested only at a narrow gap. Relaxed HSE06 takes HSE06's."]}], "barriers_of_the_other_hops_that_were_found,_in_r²SCAN_at_the_lower_cutoff_eV": [0.95, 1.12, 1.35, 1.89, 1.93, 2.51, 2.55], "notes": ["r²SCAN's search also met a minimum 0.64 eV under the start, with the defect 4.6 Å away and 7 of the atoms moved by over 0.5 Å.", "In r²SCAN, HSE06, DD-PBE0, HISS and relaxed HSE06, another charge's lowest form lies under the top of every hop that was found, so it may sooner change its charge in a film that has free electrons. Doing so in place may take more."]}], "note_on_the_runs": "A run of rough relaxations has up to four, with the time of all and the steps of the longest.", "run_times": ["rough r²SCAN relaxations of a search, in our DFT code, 15 runs (181 atoms): 314 to 1,969 s each on 4 vCPUs (AMD EPYC, Intel Xeon).", "rough r²SCAN bands, with their saddles and descents, in our DFT code, 36 runs (181 atoms): 238 to 7,095 s each on 4 vCPUs (AMD EPYC, Intel Xeon).", "r²SCAN saddle search and single point, in our DFT code, 3 runs (181 atoms): 236 to 300 s each on 8 vCPUs (AMD EPYC).", "single points in HSE06, DD-PBE0, HISS, with the search for lower states, in our DFT code, 6 runs (181 atoms): 624 to 2,892 s each on 16 vCPUs (AMD EPYC, Intel Xeon).", "HSE06 saddle search and single point, in our DFT code, 3 runs (181 atoms): 653 to 1,200 s each on 16 vCPUs (AMD EPYC, Intel Xeon).", "r²SCAN relaxation and single point, in our DFT code, 3 runs (181 atoms): 354 to 577 s each on 8 vCPUs (Intel Xeon).", "HSE06 relaxation and single point, in our DFT code, 3 runs (181 atoms): 355 to 718 s each on 16 vCPUs (AMD EPYC, Intel Xeon).", "the whole cell's rough r²SCAN force constants, by finite differences, in our DFT code, 4 runs (181 atoms): 12,393 to 43,700 s each on 4 vCPUs (AMD EPYC, Intel Xeon).", "the whole cell's rough r²SCAN force constants, by finite differences, in our DFT code, 2 runs (181 atoms): 206 to 246 s each on one H100.", "single points in r²SCAN, HSE06, DD-PBE0, HISS, with the search for lower states, in our DFT code, 2 runs (181 atoms): 41 to 45 s each on one H100."]}